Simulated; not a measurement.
{"reaction": "RuOF4 + SiH3 → RuOF3 + SiH3F", "what": "Abstraction in the gas: SiH3 takes F from Ru.", "about": "One reaction of two uncharged molecules in the gas. The first is a precursor for atomic layer or chemical vapour deposition, a fragment of one or the product of its earlier exchanges, and the other a co-reactant, etchant, by-product or radical that it may meet. Such reactions run where doses overlap, and are only analogues of those on a surface. The reaction was listed by rule, so the same pair may react faster in another way, and its molecules may never have been made. Each is taken as a monomer, though some, such as BH3 and many of Al's, dimerise. Formulas show which atoms are joined, and no multiple bonds.", "method": {"program": "PySCF 2.15.1, in Gaussian basis sets with density fitting. Elements beyond Kr have scalar-relativistic core potentials, and lighter ones no relativity.", "search": "The learned potential OrbMol-v2 searched each molecule's shapes, conformers and spins. It sought the path from random guesses with the bonds half made, and by drawing the free molecules together, and followed each saddle down on both sides. Isomers of one complex are taken to interconvert freely.", "structures": "The lowest few forms of each molecule and the lowest path's saddles were relaxed in ωB97X-D3(BJ), in def2-TZVP with def2-SVP on C and H. So were that path's intermediates, and the reactants' complex and the deepest one where the potential binds them by over 34 kJ/mol, in one whole spin. That functional also gave the harmonic vibrations (by finite differences), the dipoles, the Mayer bond orders and the Hirshfeld charges, whose free atoms are spherical, spin-restricted Hartree–Fock ones.", "energies": "Single points on those structures in def2-TZVPD, with no counterpoise correction. ωB97M-V is the main method, and each molecule has the spin that is lowest in it. Open shells are unrestricted, and so is a singlet saddle, pair's complex or molecule with a partly filled d shell, where ωB97X-D3(BJ) finds that lower. Those states were tested for stability only in that functional, from which the others start. The d⁰ molecules of Cr, Ru and Os were tested too, unless a doubt says otherwise, but are taken as open shells only where all four functionals prefer that by 8 kJ/mol or more, since exact exchange favours it. Other singlet molecules are restricted and untested. r²SCAN has no exact exchange, and usually puts barriers too low. Spin–orbit coupling is left out, but for the levels of free O, OH and halogen atoms, which are from separate first-order PBE0 runs in our DFT code.", "CCSD(T)": "On restricted Hartree–Fock orbitals with a frozen core, in def2-TZVPP, plus MP2's change on going to def2-QZVPP. It isn't extrapolated to a complete basis. Transition metals' outer s and p shells, and the d shells of Ga to Br and In to I, are correlated in these valence bases with no counterpoise correction, which overbinds their saddles and complexes (by up to 26 kJ/mol, or 39%, in a few tests in MP2).", "thermal_terms": "Ideal gases at 1 bar, of rigid rotors with unscaled harmonic vibrations, each in one conformer. The entropy of modes under about 100 cm⁻¹ is damped by Grimme's formula. All the methods share these terms.", "rates": "Transition-state theory from the free reactants over each saddle, with Eckart's tunnelling. That is in series with their meeting, as hard spheres 5 Å across, and with the products' parting, by detailed balance with such a meeting (or for a single product, with its falling apart at kT/h). They're forward rates, in the limit of high pressure, with any complex in a steady state. An error of 10 kJ/mol changes one eightfold at 300 °C. The shared entropies' error can be tenfold too, and isn't in the spread."}, "known_errors": ["Against measurements on small molecules, ωB97M-V missed three of our five marks. Its reaction enthalpies are off by 7 kJ/mol on average (8%) in 27 cases with no transition metal, which passed, and by 20 (24%) in 14 with one, which missed. Its 16 rates of abstraction are off threefold on average, which passed. Its 12 other rates are off twentyfold, and their changes between like cases by 106%, which missed. The worst are its only two of transition metals: Ti(NMe2)4 with NH3 is ten million times too slow, for no known reason, and Fe(CO)4 with H2, which changes spin, 20,000 times too fast. Its 20 activation energies are off by 7 kJ/mol (42%), which missed. In that order CCSD(T), which lacks that Ti case, is off by 6%, 16%, elevenfold, eightfold and 21%. Four more cases have no calculated rate. Nearly all the rates are of silanes and germanes, and none is of Mo, W, Ru, Rh or Ir, nor of an exchange between centres, a silylation, an addition to an oxo or a transfer of O.", "In 47 random cases with a rate, most of them small, a separate search from other random starts gave one over ten times higher in 1 (2%), by 300,000 times, and over ten times lower in 2.", "DFT refines only the potential's lowest saddle for a stage, unless that fails. "], "molecules": {"RuOF4": {"spin": "singlet", "other_spins_over_it_kJ_mol": {"triplet": {"ωB97M-V": 39.7, "PW6B95-D3(BJ)": 29.9, "PBE0-D3(BJ)": 22.1, "r²SCAN-D4": 12.0}}, "reacting_bonds": ["Ru–F 1.83 Å, order 0.83"], "charges_e": ["Ru +1.00"], "dipole_D": 2.36, "symmetry_number": 4}, "SiH3": {"spin": "doublet", "dipole_D": 0.01, "symmetry_number": 3}, "RuOF3": {"spin": "doublet", "charges_e": ["Ru +0.94"], "dipole_D": 2.5, "symmetry_number": 1}, "SiH3F": {"spin": "singlet", "reacting_bonds": ["Si–F 1.61 Å, order 1.06"], "charges_e": ["Si +0.43"], "dipole_D": 1.32, "symmetry_number": 3}}, "reaction_enthalpy_at_298_K_kJ_mol": {"ωB97M-V": -361.1, "PW6B95-D3(BJ)": -346.0, "PBE0-D3(BJ)": -328.1, "r²SCAN-D4": -283.8, "CCSD(T)": -339.9, "range": "77.3 kJ/mol, 23% of their mean size", "signs": "agree"}, "of_which_zero_point_kJ_mol": 4.9, "reaction_entropy_at_298_K_J_mol_K": 34.4, "ωB97M-V_reaction_free_energy_at_1_bar_kJ_mol": {"100 °C": -373.8, "200 °C": -376.8, "300 °C": -379.8, "400 °C": -382.6}, "paths": [{"whole_spin": "doublet", "tries": 80, "path": "The lowest found. A lower one may exist.", "stages": [{"no_barrier": "On the potential the free reactants can fall together into the products' complex with no barrier. ωB97X-D3(BJ) single points at 19 places on that approach, from -192 to -422 kJ/mol over those molecules in their lowest spins, show none over 4 kJ/mol, though one between two of them wouldn't show, and that functional and basis tend to bind more than ωB97M-V does."}], "lowest_complexes_found": [{"what": "the products' complex", "enthalpy_over_the_free_reactants_at_298_K_kJ_mol": {"ωB97M-V": -409.6, "PW6B95-D3(BJ)": -391.8, "PBE0-D3(BJ)": -369.6, "r²SCAN-D4": -330.6, "range": "79.0 kJ/mol, 21% of their mean size", "signs": "agree"}, "entropy_at_298_K_J_mol_K": -115.4, "parting": ["Ru–F 2.25 Å, order 0.20"], "forming": ["Si–F 1.66 Å, order 0.83"], "charge_on_the_first_reactants_atoms_e": -0.27, "spin_on_them": 1.0}]}], "rates": {"no_saddle": "The methods enter only by the reaction's free energy, so their agreement says nothing of the rate's error.", "°C": [100, 200, 300, 400], "log10_rate_constant_cm3_per_molecule_and_s": {"hard spheres": [-9.4, -9.3, -9.3, -9.2]}, "ωB97M-V_log10_chance_per_collision": [0.0, 0.0, 0.0, 0.0], "ωB97M-V_limited_at_300_°C_by": "the reactants' meeting, so this is only a ceiling, and the need to line up can make the real rate far lower"}, "run_times": ["search over shapes, conformers and spins, with the learned potential OrbMol-v2, 4 runs (4 to 6 atoms): 12 to 29 s each on 4 vCPUs (AMD EPYC, Intel Xeon).", "ωB97X-D3(BJ) relaxations and vibrations, and single points in four functionals, in PySCF, 2 runs (5 to 6 atoms): 2,791 to 3,253 s each on 16 vCPUs (AMD EPYC).", "ωB97X-D3(BJ) relaxations and vibrations, and single points in four functionals, in PySCF, 2 runs (4 to 5 atoms): 22 to 30 s each on 4 vCPUs (AMD EPYC).", "search for a reaction's path, with the learned potential OrbMol-v2 (10 atoms): 152 s on 16 vCPUs (AMD EPYC).", "ωB97X-D3(BJ) single points along a path, in PySCF (10 atoms): 1,101 s on 8 vCPUs (Intel Xeon).", "ωB97X-D3(BJ) relaxation of a complex, its vibrations, and single points in four functionals, in PySCF, 2 runs (10 atoms): 1,201 to 2,307 s each on 8 vCPUs (AMD EPYC).", "CCSD(T) in a triple-zeta basis, and MP2 in that and a quadruple-zeta one, in PySCF, 2 runs (5 to 6 atoms): 455 to 1,675 s each on 8 vCPUs (AMD EPYC, Intel Xeon).", "CCSD(T) in a triple-zeta basis, and MP2 in that and a quadruple-zeta one, in PySCF, 2 runs (4 to 5 atoms): 16 to 18 s each on 4 vCPUs (AMD EPYC)."]}